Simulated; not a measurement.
{"formula": "La3(BO3)S3", "space_group": "P-1", "property": "infrared spectrum", "method": {"name": "r²SCAN, from the harmonic vibrations at Γ and the Born charges", "program": "dft", "known_error": "In our tests of r²SCAN on 200 measured infrared and Raman lines of 41 crystals, half of the frequencies were within 1.6% and nine in ten within 7%, soft ones worst, but no intensity was compared with a measurement."}, "notes": ["By symmetry, the optical modes are 30Ag, seen in Raman spectra alone; and 27Au, seen in infrared spectra alone.", "Only a few kinds of bond are examined in naming a mode's motion, so it may also stretch others.", "The lines are at their harmonic, transverse frequencies. Stability away from Γ wasn't calculated. Intensities are areas, averaged over directions and for a mole of the formula as it's written. A relative one has the largest as 100, and is null where symmetry forbids the line. Only the main shares of the kinetic energy are given.", "The remaining notes are on the crystal's structure and ground state.", "The gap in r²SCAN is typically 20 to 30% too narrow, by our tests."], "values": {"infrared_active_lines": 27, "strongest_line_cm-1": 1274, "its_intensity_km_per_mol": 1880, "total_intensity_km_per_mol": 7992, "highest_polar_longitudinal_frequency_cm-1": 1312, "lines": [{"frequency_cm-1": 63, "symmetry": "Au", "relative_intensity": 0, "raman_active": false, "kinetic_energy": "La 80%"}, {"frequency_cm-1": 67, "symmetry": "Ag", "relative_intensity": null, "raman_active": true, "kinetic_energy": "La 92%"}, {"frequency_cm-1": 70, "symmetry": "Ag", "relative_intensity": null, "raman_active": true, "kinetic_energy": "La 92%"}, {"frequency_cm-1": 73, "symmetry": "Au", "relative_intensity": 0, "raman_active": false, "kinetic_energy": "La 81%"}, {"frequency_cm-1": 81, "symmetry": "Ag", "relative_intensity": null, "raman_active": true, "kinetic_energy": "La 93%"}, {"frequency_cm-1": 83, "symmetry": "Au", "relative_intensity": 1, "raman_active": false, "kinetic_energy": "La 96%"}, {"frequency_cm-1": 85, "symmetry": "Ag", "relative_intensity": null, "raman_active": true, "kinetic_energy": "La 91%"}, {"frequency_cm-1": 90, "symmetry": "Ag", "relative_intensity": null, "raman_active": true, "kinetic_energy": "La 87%"}, {"frequency_cm-1": 97, "symmetry": "Au", "relative_intensity": 0, "raman_active": false, "kinetic_energy": "La 94%"}, {"frequency_cm-1": 111, "symmetry": "Ag", "relative_intensity": null, "raman_active": true, "kinetic_energy": "La 93%"}, {"frequency_cm-1": 113, "symmetry": "Au", "relative_intensity": 5, "raman_active": false, "kinetic_energy": "O 72%, La 18%"}, {"frequency_cm-1": 122, "symmetry": "Ag", "relative_intensity": null, "raman_active": true, "kinetic_energy": "La 85%"}, {"frequency_cm-1": 134, "symmetry": "Ag", "relative_intensity": null, "raman_active": true, "kinetic_energy": "La 85%"}, {"frequency_cm-1": 141, "symmetry": "Au", "relative_intensity": 2, "raman_active": false, "kinetic_energy": "La 68%, S 27%"}, {"frequency_cm-1": 161, "symmetry": "Au", "relative_intensity": 18, "raman_active": false, "kinetic_energy": "S 65%, La 29%"}, {"frequency_cm-1": 166, "symmetry": "Ag", "relative_intensity": null, "raman_active": true, "kinetic_energy": "S 87%"}, {"frequency_cm-1": 166, "symmetry": "Au", "relative_intensity": 12, "raman_active": false, "kinetic_energy": "La 51%, S 47%"}, {"frequency_cm-1": 168, "symmetry": "Ag", "relative_intensity": null, "raman_active": true, "kinetic_energy": "La 72%, S 18%"}, {"frequency_cm-1": 179, "symmetry": "Au", "relative_intensity": 43, "raman_active": false, "kinetic_energy": "S 52%, La 28%, O 17%"}, {"frequency_cm-1": 185, "symmetry": "Ag", "relative_intensity": null, "raman_active": true, "kinetic_energy": "S 66%, O 18%"}, {"frequency_cm-1": 185, "symmetry": "Au", "relative_intensity": 6, "raman_active": false, "kinetic_energy": "S 62%, La 31%"}, {"frequency_cm-1": 189, "symmetry": "Au", "relative_intensity": 13, "raman_active": false, "kinetic_energy": "S 80%"}, {"frequency_cm-1": 191, "symmetry": "Ag", "relative_intensity": null, "raman_active": true, "kinetic_energy": "S 58%, O 30%"}, {"frequency_cm-1": 191, "symmetry": "Au", "relative_intensity": 23, "raman_active": false, "kinetic_energy": "S 54%, O 23%, La 19%"}, {"frequency_cm-1": 199, "symmetry": "Ag", "relative_intensity": null, "raman_active": true, "kinetic_energy": "S 70%, O 24%"}, {"frequency_cm-1": 207, "symmetry": "Au", "relative_intensity": 57, "raman_active": false, "kinetic_energy": "S 44%, O 28%, La 25%"}, {"frequency_cm-1": 210, "symmetry": "Ag", "relative_intensity": null, "raman_active": true, "kinetic_energy": "O 50%, S 32%"}, {"frequency_cm-1": 214, "symmetry": "Ag", "relative_intensity": null, "raman_active": true, "kinetic_energy": "S 49%, O 38%"}, {"frequency_cm-1": 221, "symmetry": "Ag", "relative_intensity": null, "raman_active": true, "kinetic_energy": "S 77%"}, {"frequency_cm-1": 222, "symmetry": "Au", "relative_intensity": 8, "raman_active": false, "kinetic_energy": "S 71%, O 16%"}, {"frequency_cm-1": 228, "symmetry": "Au", "relative_intensity": 2, "raman_active": false, "kinetic_energy": "S 72%, O 22%"}, {"frequency_cm-1": 230, "symmetry": "Ag", "relative_intensity": null, "raman_active": true, "kinetic_energy": "S 87%"}, {"frequency_cm-1": 237, "symmetry": "Ag", "relative_intensity": null, "raman_active": true, "kinetic_energy": "S 78%"}, {"frequency_cm-1": 238, "symmetry": "Ag", "relative_intensity": null, "raman_active": true, "kinetic_energy": "S 48%, O 43%"}, {"frequency_cm-1": 241, "symmetry": "Au", "relative_intensity": 10, "raman_active": false, "kinetic_energy": "S 68%, O 25%"}, {"frequency_cm-1": 245, "symmetry": "Au", "relative_intensity": 5, "raman_active": false, "kinetic_energy": "O 64%, S 28%", "motion": "stretches La–O"}, {"frequency_cm-1": 249, "symmetry": "Ag", "relative_intensity": null, "raman_active": true, "kinetic_energy": "S 74%, O 15%"}, {"frequency_cm-1": 276, "symmetry": "Ag", "relative_intensity": null, "raman_active": true, "kinetic_energy": "S 50%, O 42%"}, {"frequency_cm-1": 280, "symmetry": "Au", "relative_intensity": 4, "raman_active": false, "kinetic_energy": "O 46%, S 38%"}, {"frequency_cm-1": 290, "symmetry": "Ag", "relative_intensity": null, "raman_active": true, "kinetic_energy": "O 49%, S 41%"}, {"frequency_cm-1": 294, "symmetry": "Au", "relative_intensity": 3, "raman_active": false, "kinetic_energy": "S 63%, O 30%"}, {"frequency_cm-1": 312, "symmetry": "Au", "relative_intensity": 10, "raman_active": false, "kinetic_energy": "O 57%, S 29%", "motion": "stretches La–O"}, {"frequency_cm-1": 323, "symmetry": "Ag", "relative_intensity": null, "raman_active": true, "kinetic_energy": "O 78%, S 17%", "motion": "turns BO₃ groups"}, {"frequency_cm-1": 331, "symmetry": "Au", "relative_intensity": 2, "raman_active": false, "kinetic_energy": "O 80%", "motion": "turns BO₃ groups"}, {"frequency_cm-1": 353, "symmetry": "Ag", "relative_intensity": null, "raman_active": true, "kinetic_energy": "O 74%", "motion": "stretches La–O"}, {"frequency_cm-1": 587, "symmetry": "Ag", "relative_intensity": null, "raman_active": true, "kinetic_energy": "O 92%", "motion": "bends BO₃ groups"}, {"frequency_cm-1": 588, "symmetry": "Au", "relative_intensity": 4, "raman_active": false, "kinetic_energy": "O 92%", "motion": "bends BO₃ groups"}, {"frequency_cm-1": 592, "symmetry": "Au", "relative_intensity": 4, "raman_active": false, "kinetic_energy": "O 91%", "motion": "bends BO₃ groups"}, {"frequency_cm-1": 600, "symmetry": "Ag", "relative_intensity": null, "raman_active": true, "kinetic_energy": "O 92%", "motion": "bends BO₃ groups"}, {"frequency_cm-1": 722, "symmetry": "Au", "relative_intensity": 15, "raman_active": false, "kinetic_energy": "B 79%, O 20%", "motion": "bends BO₃ groups"}, {"frequency_cm-1": 729, "symmetry": "Ag", "relative_intensity": null, "raman_active": true, "kinetic_energy": "B 76%, O 23%", "motion": "bends BO₃ groups"}, {"frequency_cm-1": 917, "symmetry": "Au", "relative_intensity": 0, "raman_active": false, "kinetic_energy": "O 99%", "motion": "stretches B–O symmetrically"}, {"frequency_cm-1": 918, "symmetry": "Ag", "relative_intensity": null, "raman_active": true, "kinetic_energy": "O 100%", "motion": "stretches B–O symmetrically"}, {"frequency_cm-1": 1216, "symmetry": "Au", "relative_intensity": 77, "raman_active": false, "kinetic_energy": "B 74%, O 26%", "motion": "stretches B–O antisymmetrically"}, {"frequency_cm-1": 1223, "symmetry": "Ag", "relative_intensity": null, "raman_active": true, "kinetic_energy": "B 74%, O 26%", "motion": "stretches B–O antisymmetrically"}, {"frequency_cm-1": 1271, "symmetry": "Ag", "relative_intensity": null, "raman_active": true, "kinetic_energy": "B 75%, O 25%", "motion": "stretches B–O antisymmetrically"}, {"frequency_cm-1": 1274, "symmetry": "Au", "relative_intensity": 100, "raman_active": false, "kinetic_energy": "B 75%, O 25%", "motion": "stretches B–O antisymmetrically"}]}, "structure": {"cell": {"a": 4.195, "b": 7.921, "c": 11.562, "alpha": 90.95, "beta": 91.5, "gamma": 90.68}, "sites": [["La", "2i", 0.2257, 0.2451, 0.0062], ["La", "2i", 0.2286, 0.6304, 0.6747], ["La", "2i", 0.268, 0.1387, 0.6471], ["B", "2i", 0.3913, 0.5578, 0.1508], ["O", "2i", 0.2653, 0.6209, 0.0496], ["O", "2i", 0.2832, 0.4056, 0.1918], ["O", "2i", 0.3349, 0.3671, 0.8019], ["S", "2i", 0.2323, 0.6289, 0.4161], ["S", "2i", 0.254, 0.9378, 0.8621], ["S", "2i", 0.2528, 0.1154, 0.3939]], "relaxed_in": "r²SCAN", "starting_structure": "a guess, made by putting other elements into another crystal's structure, and relaxing or resizing it with learned potentials"}, "ground_state": {"method": "r²SCAN", "program": "dft", "energy_above_hull_meV_per_atom": 0, "magnetic_order": "none"}, "notes_on_the_results": {"notes": ["The Born charges, as means over directions and each element's atoms, are 4.11 for La, 2.31 for B, −2.35 for O and −2.53 for S. A line's dipole needn't follow from the mean Born charges, since their principal values run from 0.70 to 3.39 for B, from −3.47 to −1.42 for O and from −3.13 to −1.79 for S."]}, "run_times": {"this_property": ["r²SCAN DFPT Γ-point phonons, permittivity and Born charges with their ground state (20 atoms, 40 k-points, further k-points of its own for the field's response): 2.9 min on 16 vCPUs (Intel Xeon)."]}}